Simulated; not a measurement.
{"property": "nucleation of a metal on a surface: a small cluster, flat against heaped", "metal": "Mn", "atoms": 2, "substrate": "monolayer WS₂", "series": ["Mn clusters on monolayer WS₂, by the number of atoms", "Clusters of 2 atoms on monolayer WS₂, by the metal", "Clusters of 2 Mn atoms, by the substrate"], "slab": "It's one free-standing layer. Its cell has 48 atoms.", "method": "Plane-wave PAW DFT, with a dipole correction, a 2×2 k-mesh and 0.03 eV of Gaussian smearing, from which the energies are extrapolated to none. r²SCAN+rVV10 (cutoff 510 eV) chose the structures. PBEsol (420 eV) and rev-vdW-DF2 (420 eV) relaxed those again wherever they give a value, with no wider search. Each of these has its own lattice constant. HSE06+D3(BJ) (420 eV) gives single points on r²SCAN+rVV10's structures. In the DFT code each final energy had a search for lower electronic states with collinear spins, which doesn't try every magnetic order. There is no spin–orbit, zero-point or thermal term, and no vibrations were calculated. The free atom is in each method's lowest state, which needn't be the real atom's.", "search": "The learned potentials PET-MAD-S v1.6.0 and PET-OMat-S v1.0.0 (with D3) and a third one relaxed 350 random, grown and altered starts, and any that split or came within 4.3 Å of its periodic image was dropped. r²SCAN+rVV10 at 450 eV on a 1×1 k-mesh shifted off Γ began to relax 15 of their low structures, and went on with 9, of which 4 had the full settings. A potential also chose some of the relaxations' steps, but every structure here ends on DFT's own forces (at most 0.06 eV/Å, or 0.08 in the other relaxed methods). In PBEsol and rev-vdW-DF2 the lone adatom is a lower one, at another site or spin than the one that is printed, from a separate search for its diffusion in the same cell. The clusters had no such search, so that is left out of the agreement on the binding's sign.", "definitions": "A cluster is heaped if an atom sits on top of others, or stands over 1.2 Å above one and clearly further from the slab, so an upright one counts. Any other is called flat, and can be tilted, puckered or even three-dimensional. Either may be a saddle. One under which a bond of the slab has parted counts apart, as reacted. Reactions, alloying and defects weren't searched for. But for their difference, the energies are of the lower of flat and heaped, and a positive binding is a gain.", "known_errors": "This method missed our own marks against measurements. In r²SCAN+rVV10, dimers' binding on metals had a median error of 47% (0.09 eV; always guessing the measured median gives 34%), too strong in 6 of 14, with the right sign in 10 of 11 changes over 0.1 eV. Lone atoms' binding, nearly all on metals, had a median error of 26% (0.53 eV; always guessing the measured median gives 15%), too strong in 21 of 26, with the right sign in 48 of 62 changes over 0.1 eV. Whether the flat cluster of six is the lower gave the observed wetting in 50 of 59 pairs, and wrongly said 'wets' in 9 and 'does not wet' in 0, while guessing that metals alone are wetted gets 50. No nitride, silica or passivated face was among these. A search of twice the effort from another seed, on 25 random pairs of this sort, ended over 0.1 eV lower for 8 of 129 structures and as much higher for 1 (by at most 1.2 eV, or 11% of that one's binding against free atoms). It found 6 forms that the first hadn't, and missed 3. With a denser mesh (and a metal one layer thicker) or a wider sheet, the binding per atom of 12 clusters of four against free atoms moved by at most 0.09 eV (2%). Heaped less flat moved by at most 0.11 eV (10% of its mean size), but for one case whose new search missed the lowest heap, by 2.0 eV.", "doubts": ["Some of these results are doubtful; see the notes after them."], "energies_eV": {"heaped less flat, for the whole cluster (positive if flat is lower)": {"r²SCAN+rVV10": 0.58, "PBEsol": 0.67, "rev-vdW-DF2": 0.5, "HSE06+D3(BJ)": 0.5}, "binding per atom, against lone adatoms": {"r²SCAN+rVV10": 0.42, "PBEsol": 0.48, "rev-vdW-DF2": 0.33, "HSE06+D3(BJ)": 0.36}, "binding of the last atom, against a lone adatom": {"r²SCAN+rVV10": 0.83, "PBEsol": 0.95, "rev-vdW-DF2": 0.66, "HSE06+D3(BJ)": 0.72}, "binding per atom, against free atoms": {"r²SCAN+rVV10": 1.06, "PBEsol": 1.71, "rev-vdW-DF2": 1.06, "HSE06+D3(BJ)": 0.8}}, "agreement_on_the_sign": {"heaped less flat, for the whole cluster (positive if flat is lower)": "all 4 methods agree", "binding per atom, against lone adatoms": "all 2 methods agree"}, "changes_of_form": ["Of the heaped structures that r²SCAN+rVV10 followed, 3 became flat. So the one that is given may be barely stable, or a saddle.", "The methods' values for the flat cluster are of unlike magnetic states, whose atoms' moments sum to 9.5 μB in r²SCAN+rVV10, 6.0 μB in PBEsol, 8.9 μB in rev-vdW-DF2 and 9.7 μB in HSE06+D3(BJ).", "The methods' values for the heaped cluster are of unlike magnetic states, whose atoms' moments sum to 9.5 μB in r²SCAN+rVV10, 2.4 μB in PBEsol, 9.2 μB in rev-vdW-DF2 and 9.7 μB in HSE06+D3(BJ)."], "reacted_over_the_lowest_intact_in_r²SCAN+rVV10_eV": -2.28, "structures_in_r²SCAN+rVV10": {"surface_cell_ang": [[12.68, 0.0], [6.34, 10.98]], "flat": {"shape": "a line", "raised_atoms": 0, "distances_between_neighbours_ang": [2.67], "each_atom's_nearest_in_the_slab_ang": ["S 2.50, S 2.58, S 2.81", "S 2.50, S 2.56, S 2.77"], "heights_over_the_clean_slab's_highest_atom_but_H_ang": [1.89, 1.87], "largest_move_of_a_slab_atom_but_H_ang": 0.05, "bader_charge_e": 1.0, "atoms'_Hirshfeld_moments_muB": [4.8, 4.7], "moment_of_the_cell_muB": 10.0, "highest_filled_and_lowest_empty_level_on_the_mesh_from_the_vacuum_eV": [-3.96, -3.71], "binding_within_the_cluster_lifted_off_and_frozen_eV": 0.59, "binding_of_that_frozen_cluster_to_the_slab_eV": 1.54, "distance_to_its_periodic_image_ang": 10.0, "atoms_from_its_middle_ang": ["Mn -0.67 1.15 0.01", "Mn 0.67 -1.15 -0.01"], "nearest_slab_atoms_ang": ["S -0.90 -0.50 -1.85", "S 2.31 -0.47 -1.86", "S 0.73 2.26 -1.86", "S 0.71 -3.23 -1.86", "S -2.45 2.26 -1.86"]}, "heaped": {"shape": "a line", "raised_atoms": 1, "distances_between_neighbours_ang": [2.64], "each_atom's_nearest_in_the_slab_ang": ["S 4.18", "S 2.40, S 2.67, S 2.68"], "heights_over_the_clean_slab's_highest_atom_but_H_ang": [4.18, 1.84], "largest_move_of_a_slab_atom_but_H_ang": 0.03, "bader_charge_e": 0.63, "atoms'_Hirshfeld_moments_muB": [5.2, 4.4], "moment_of_the_cell_muB": 10.0, "highest_filled_and_lowest_empty_level_on_the_mesh_from_the_vacuum_eV": [-3.56, -3.2], "binding_within_the_cluster_lifted_off_and_frozen_eV": 0.6, "binding_of_that_frozen_cluster_to_the_slab_eV": 0.95, "distance_to_its_periodic_image_ang": 11.8, "atoms_from_its_middle_ang": ["Mn -0.06 0.60 1.17", "Mn 0.06 -0.60 -1.17"], "nearest_slab_atoms_ang": ["S 0.07 0.97 -2.99", "S -1.51 -1.78 -2.98", "S 1.65 -1.78 -2.98"]}, "reacted": {"shape": "a line", "distances_between_neighbours_ang": [2.73], "each_atom's_nearest_in_the_slab_ang": ["S 2.26", "S 2.17, S 2.41, S 2.42"], "heights_over_the_clean_slab's_highest_atom_but_H_ang": [0.38, 1.61], "slab_bonds_parted": {"S–W": 3}, "largest_move_of_a_slab_atom_but_H_ang": 2.59, "bader_charge_e": 1.85, "atoms'_Hirshfeld_moments_muB": [3.7, -4.3], "moment_of_the_cell_muB": -2.0, "highest_filled_and_lowest_empty_level_on_the_mesh_from_the_vacuum_eV": [-5.42, -4.49], "distance_to_its_periodic_image_ang": 10.7, "atoms_from_its_middle_ang": ["Mn 0.00 -1.22 -0.61", "Mn 0.00 1.22 0.61"], "nearest_slab_atoms_ang": ["S 0.00 -0.73 1.59", "S -1.60 1.96 -1.03", "S 1.61 1.96 -1.03", "W -1.58 -1.71 -2.70", "W 1.58 -1.71 -2.70", "S 1.54 -3.47 -1.07", "S -1.54 -3.47 -1.07", "W 0.00 0.97 -2.57", "S -3.12 -0.80 -1.07", "S 3.12 -0.80 -1.07"]}}, "states_in_HSE06+D3(BJ)": {"flat": {"moment_of_the_cell_muB": 10.0, "highest_filled_and_lowest_empty_level_on_the_mesh_from_the_vacuum_eV": [-3.85, -3.45]}, "heaped": {"moment_of_the_cell_muB": 10.0, "highest_filled_and_lowest_empty_level_on_the_mesh_from_the_vacuum_eV": [-3.48, -2.97]}, "clean slab": {"band_edges_from_the_vacuum_on_a_3x3_mesh_through_Gamma_eV": [-6.12, -3.79]}, "D3's_part_of_heaped_less_flat_which_can_jump_with_coordination_eV": 0.25}, "lone_adatom": {"binding_against_the_free_atom_eV": {"r²SCAN+rVV10": 0.65, "PBEsol": 1.24, "rev-vdW-DF2": 0.73, "HSE06+D3(BJ)": 0.44}, "in_r²SCAN+rVV10": {"each_atom's_nearest_in_the_slab_ang": ["S 2.48, S 2.50, S 2.57"], "heights_over_the_clean_slab's_highest_atom_but_H_ang": [1.73], "largest_move_of_a_slab_atom_but_H_ang": 0.06, "bader_charge_e": 0.66, "atoms'_Hirshfeld_moments_muB": [5.1], "moment_of_the_cell_muB": 5.0, "highest_filled_and_lowest_empty_level_on_the_mesh_from_the_vacuum_eV": [-3.86, -3.67]}}, "free_atom's_unpaired_electrons": {"r²SCAN+rVV10": 5.0, "PBEsol": 5.0, "rev-vdW-DF2": 5.0, "HSE06+D3(BJ)": 5.0}, "clean_slab_in_r²SCAN+rVV10": {"band_edges_from_the_vacuum_on_a_3x3_mesh_through_Gamma_eV": [-5.95, -3.98]}, "notes_on_the_results": {"doubts": ["With 2 Mn a reacted structure lies lower in r²SCAN+rVV10, so the intact ones that the energies use are only metastable.", "The program questioned the state or energy of the heaped cluster in HSE06+D3(BJ) (dispersion_reference_change)."]}, "run_times": ["relaxations with a learned potential, and not DFT, 6 runs (49 to 50 atoms): 1 to 6 s each on one shared H100.", "search for a cluster's structures on the learned potential PET-MAD-S v1.6.0, 2 runs (49 to 50 atoms): 129 to 244 s each on 8 vCPUs (AMD EPYC).", "search for a cluster's structures on the learned potential PET-OMat-S v1.0.0, 2 runs (49 to 50 atoms): 98 to 163 s each on 8 vCPUs (AMD EPYC).", "r²SCAN+rVV10 points of a first look at a cluster, in the DFT code, 7 runs (49 to 50 atoms): 107 to 721 s each on 8 vCPUs (AMD EPYC, Intel Xeon).", "r²SCAN+rVV10 points of a first look at a cluster (first steps chosen on PET-MAD-S v1.6.0, corrected to them), in the DFT code, 8 runs (49 to 50 atoms): 128 to 710 s each on 8 vCPUs (AMD EPYC, Intel Xeon).", "r²SCAN+rVV10 points of a first look at a cluster (first steps chosen on PET-OMat-S v1.0.0, corrected to them), in the DFT code, 6 runs (49 to 50 atoms): 127 to 416 s each on 8 vCPUs (AMD EPYC, AMD EPYC 9755, Intel Xeon).", "r²SCAN+rVV10 points that relax a cluster, in the DFT code, 6 runs (49 to 50 atoms): 48 to 1,729 s each on 8 vCPUs (AMD EPYC, AMD EPYC 9755, Intel Xeon).", "r²SCAN+rVV10 points that relax a cluster (first steps chosen on PET-OMat-S v1.0.0, corrected to them), in the DFT code, 4 runs (49 to 50 atoms): 60 to 342 s each on 8 vCPUs (AMD EPYC, AMD EPYC 9755).", "r²SCAN+rVV10 points that relax a cluster (first steps chosen on PET-MAD-S v1.6.0, corrected to them), in the DFT code, 3 runs (49 to 50 atoms): 138 to 278 s each on 8 vCPUs (AMD EPYC, Intel Xeon).", "r²SCAN+rVV10 points that relax a cluster, with the search for lower states, in the DFT code, 4 runs (49 to 50 atoms): 415 to 532 s each on 16 vCPUs (Intel Xeon).", "r²SCAN+rVV10 points that relax a cluster, with the search for lower states (first steps chosen on PET-MAD-S v1.6.0, corrected to them), in the DFT code (50 atoms): 484 s on 16 vCPUs (Intel Xeon).", "PBEsol points that relax a cluster, with the search for lower states, in the DFT code, 3 runs (50 atoms): 153 to 735 s each on 16 vCPUs (AMD EPYC 9755).", "rev-vdW-DF2 points that relax a cluster, with the search for lower states, in the DFT code, 2 runs (50 atoms): 195 to 355 s each on 16 vCPUs (AMD EPYC 9755, Intel Xeon 6975P-C).", "HSE06+D3(BJ) single point of a cluster on its slab, with the search for lower states, in the DFT code, 3 runs (49 to 50 atoms): 832 to 3,175 s each on 32 vCPUs (AMD EPYC, Intel Xeon).", "r²SCAN+rVV10 single points of a cluster lifted off its slab, with the search for lower states, in the DFT code, 2 runs (2 atoms): 202 to 262 s each on 8 vCPUs (AMD EPYC 9755).", "r²SCAN+rVV10 scan of a sheet's lattice constant in the DFT code (3 atoms): 13 s on 8 vCPUs (AMD EPYC).", "r²SCAN+rVV10 relaxation of a clean slab (48 atoms): 75 s on 16 vCPUs (AMD EPYC).", "test of whether clusters break a slab's bonds, on the learned potential PET-MAD-S v1.6.0 (52 atoms): 108 s on 4 vCPUs (AMD EPYC).", "test of whether clusters break a slab's bonds, on the learned potential PET-OMat-S v1.0.0 (52 atoms): 85 s on 4 vCPUs (AMD EPYC).", "drawing of a cluster's random starts, 14 runs (49 to 54 atoms): 3 to 4 s each on 4 vCPUs (AMD EPYC, Intel Xeon).", "r²SCAN+rVV10 points that relax a cluster, with the search for lower states (first steps chosen on PET-OMat-S v1.0.0, corrected to them), in the DFT code (49 atoms): 217 s on 16 vCPUs (AMD EPYC).", "PBEsol scan of a sheet's lattice constant in the DFT code (3 atoms): 12 s on 8 vCPUs (AMD EPYC).", "PBEsol relaxation of a clean slab, 2 runs (48 atoms): 8 to 68 s each on 16 vCPUs (AMD EPYC).", "PBEsol points that relax a cluster, with the search for lower states (first steps chosen on PET-OMat-S v1.0.0, corrected to them), in the DFT code (49 atoms): 222 s on 16 vCPUs (Intel Xeon).", "rev-vdW-DF2 scan of a sheet's lattice constant in the DFT code (3 atoms): 23 s on 8 vCPUs (AMD EPYC).", "rev-vdW-DF2 relaxation of a clean slab, 2 runs (48 atoms): 11 to 86 s each on 16 vCPUs (AMD EPYC, Intel Xeon).", "rev-vdW-DF2 points that relax a cluster, with the search for lower states (first steps chosen on PET-OMat-S v1.0.0, corrected to them), in the DFT code (49 atoms): 218 s on 16 vCPUs (Intel Xeon).", "r²SCAN+rVV10 single point of a clean slab, with the search for lower states, in the DFT code (48 atoms): 174 s on 16 vCPUs (Intel Xeon).", "r²SCAN+rVV10 states of a free atom in the DFT code (1 atoms): 39 s on 8 vCPUs (AMD EPYC).", "r²SCAN+rVV10 single point of a clean slab, for its band edges, in the DFT code (48 atoms): 8 s on one H200.", "PBEsol single point of a clean slab, with the search for lower states, in the DFT code (48 atoms): 32 s on 16 vCPUs (AMD EPYC).", "PBEsol states of a free atom in the DFT code (1 atoms): 10 s on 8 vCPUs (AMD EPYC).", "rev-vdW-DF2 single point of a clean slab, with the search for lower states, in the DFT code (48 atoms): 40 s on 16 vCPUs (AMD EPYC).", "rev-vdW-DF2 states of a free atom in the DFT code (1 atoms): 22 s on 8 vCPUs (AMD EPYC).", "HSE06+D3(BJ) single point of a clean slab, with the search for lower states, in the DFT code (48 atoms): 23 s on one H200.", "HSE06+D3(BJ) states of a free atom in the DFT code (1 atoms): 39 s on 8 vCPUs (Intel Xeon).", "HSE06+D3(BJ) single point of a clean slab, for its band edges, in the DFT code (48 atoms): 8 s on one H200."]}